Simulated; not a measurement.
{"film": "amorphous In–Ga–Zn oxide (In:Ga:Zn = 2:1:2)", "defect": "one added F", "series": "Added F atoms in amorphous In–Ga–Zn oxide (In:Ga:Zn = 2:1:2), from site to site", "method": "Plane-wave PAW DFT in our DFT code, at the one k-point (¼, ¼, ¼) and at the film's own fixed lattice. r²SCAN found the structures, with the middle of a smooth cutoff at 330 eV in the searches and then at 540 eV. HSE06, DD-PBE0 and HISS are single points at those structures, at 510 eV. DD-PBE0 has 1/ε∞ = 0.265 of exact exchange, by the film's calculated ε∞, and HISS is a double range-separated hybrid. An even number of electrons was relaxed without spin, and then tested for a lower magnetic state in r²SCAN, but not in the hybrids. \"HSE06, relaxed\" is no single point, but has each structure converged again in HSE06. At each charge DFT relaxed starting structures about the site. Where a first round of those gave a form of the wanted sort, with an even number of electrons, a learned potential proposed more. The lowest form of that sort was taken, which needn't be the lowest in the cell. Where hops were searched, it then settled, step by step, into any lower minimum that it reaches with its charge kept, either over less than 0.2 eV or, if that minimum is no hop away, by a way no higher than its lowest hop. The film wasn't annealed about it. Only the ion F⁻ was searched, between the film's atoms or in the place of an O that it pushes out. The first starts lay within about 3.5 Å of the chosen O, and were followed wherever they relaxed to. A hop moves the defect by over 1.5 Å, or changes which anions are bonded to each other. It keeps its charge all the way, and in r²SCAN has a barrier back of at least 0.15 eV. Ways on which the charge leaves for a band weren't aimed at, and don't count. A move of under 2.5 Å counts only if the ion both loses a metal and gains one. Changing places with an O was hardly searched. A hop may only cross the void that it's in, and leaving that can take several times as much, so the lowest doesn't show how mobile it is. A hop's barrier is r²SCAN's highest saddle over the start, with no zero-point energy or correction for images. Where it has several, those within 0.1 eV of that one were tested too, and some lower ones, as where its prefactor is large. Its rate adds the waiting time over any of them that lengthens the wait by a quarter or more in some method. An untested one may still be the slowest. A rate is along that one way, and counts no time in any minimum but the start. A hop's end may fall further. A single hop may be undone, so these aren't the activation energies of diffusion. Climbing-image nudged elastic bands (NEBs) ran towards the likeliest neighbouring minima. A saddle was sought at each hump, and any that converged was relaxed down both sides, until saddles, or NEBs with no hump, joined the two ends, or a few rounds had run. The lowest hops found are given, with each sort of end in turn. Rates are from harmonic transition-state theory with quantum modes and no thermal expansion, times Skodje and Truhlar's tunnelling factor for a parabolic barrier. A prefactor is one saddle's rate divided by exp(−barrier/kT), so it includes the zero-point energy, which the barrier leaves out. Every method's rate has r²SCAN's prefactor, in which any other mode within 15 cm⁻¹ of zero counts as 15. The modes are the whole cell's, at the lower cutoff. Structures and charges are r²SCAN's. A way that was still unjoined after a few rounds of NEBs was dropped, unless those put it under every joined hop, in which case more were run. In, Ga and Zn count as bonded to O, F or N within 2.65, 2.35 and 2.5 Å, and to Cl within 0.35 more. Two anions are bonded within 2.1 Å, or 2.3 with Cl. A metal's count of O leaves out an added O₂. Its bond to O is broken or made if it passes that length by 0.15 Å on both sides.", "film's_making": "The film is modelled by 7 cubic, periodic and stoichiometric cells of 161 atoms, with no surface and no hydrogen of their own. A learned potential cooled each from a melt, at 10 K/ps from 1,900 to 700 K, at no pressure. 1 more of this film's cells was dropped for beginning to crystallise. r²SCAN relaxed the cells to zero pressure, though a cube keeps a shear stress of about 1 GPa, and aged them: it put a vacancy (neutral, and +2) or a proton at each O, or a hydride beside each metal atom, relaxed, undid that and relaxed again, and kept any form that was over 0.04 eV lower with no O–O or metal–metal bond. A wider search can still find lower ones. A sputtered or ALD film isn't made so, and its structure may differ.", "known_errors": "At 14 sites of seven such defects in two compositions, r²SCAN's search was repeated with about twice the starts and paths. Two, of F and Cl in an O's place, found lower starts and hadn't ended. Of the others' 14 lowest barriers, eight stayed within 0.05 eV, and six fell, by 3 to 23%, so a lower hop is often missed. Converged again in cells four times as large, in r²SCAN at the lower cutoff, 13 barriers moved by 0.06 eV (root mean square; 4% of their mean), and one of them by about 20%. Another, which moves 26 atoms, didn't converge there. At the same structures, 94 r²SCAN barriers, none of them O₂'s, differed in VASP by 0.05 eV (root mean square; 4% of their mean), and the oxide ion's by 9%. Against the RPA at the same structures, 131 barriers of F, Cl, N₂ and the oxide ion differed by 8% in r²SCAN, 4% in HSE06, 5% in DD-PBE0 and 14% in HISS (root mean squares, over their mean of 1.3 eV). These defects' prefactors weren't tested, and nor was the harmonic approximation.", "lab_check": "We know of no measured barrier or rate that is surely this defect's, so these values are unchecked.", "cell": {"atoms": "In28 Ga14 Zn28 O91", "side_Å": 12.76, "film's_density_g/cm³": 6.03}, "site": "cell 5, site 159, an O that was chosen at random, apart from its cell's others", "charges": [{"charge": "−1", "start": {"it_is": "a fluoride ion", "its_anions": [{"atom": "F", "its_metals_(and_how_many_O_each_has)": "Zn at 1.94 Å (3 O), Zn at 2.15 Å (4 O), In at 2.36 Å (5 O)", "Bader_charge_e": -0.78}]}, "search": "21 relaxations at neighbouring places, 34 NEBs and 31 saddles, some of which may be the same, with some steps of its lowest way taken from another search in this cell, whose relaxations and NEBs aren't in these counts", "hops": [{"hop": "F moves to another place", "its_move_Å": 2.05, "its_metals": {"kept": "Zn", "lost": "InZn", "gained": "In2"}, "saddles_on_the_way": 3, "film's_change": {"furthest_move": "F by 2.05 Å", "move_over_0.5_Å": "1 F, 3 O, 1 In and 1 Zn", "bonds_broken": "3 In–O, 1 Ga–O and 2 Zn–O", "bonds_made": "4 In–O, 1 Ga–O and 2 Zn–O"}, "saddle": {"its_unstable_mode_moves_most": "O", "its_anions": [{"atom": "F", "its_metals_(and_how_many_O_each_has)": "Zn at 2.07 Å (4 O), In at 2.42 Å (5 O), In at 2.46 Å (5 O)", "Bader_charge_e": -0.82}], "moving_O's_metals": "In at 2.08 Å (5 O), In at 2.11 Å (5 O)", "atoms_within_3.5_Å_of_the_moving_O_xyz": "O 0.00 0.00 0.00; In -1.58 1.25 -0.51; In 1.50 -0.64 -1.34; Ga 0.48 1.47 1.93; Zn 0.86 -1.46 1.86; O -0.43 -0.06 2.53; Ga -0.88 -2.51 -0.24; O -0.24 2.60 0.63; O 2.35 -1.29 0.61; F 0.12 1.56 -2.26; O 0.11 -2.20 -1.76; O -2.37 -1.68 0.32; O 2.73 1.07 -0.90; Zn -2.28 -0.65 1.96; In 1.56 2.80 -0.75; O 2.31 1.75 1.65; O -0.12 -3.07 1.31; O -2.97 1.02 1.15; Ga 3.24 0.31 0.85; O -2.88 0.31 -1.80", "imaginary_wavenumber_cm⁻¹": 100}, "end": {"it_is": "a fluoride ion", "its_anions": [{"atom": "F", "its_metals_(and_how_many_O_each_has)": "Zn at 2.09 Å (4 O), In at 2.37 Å (5 O), In at 2.40 Å (5 O)", "Bader_charge_e": -0.81}]}, "end_over_the_start_eV": {"r²SCAN": 0.64, "HSE06": 0.82, "DD-PBE0": 0.84, "HISS": 0.98, "HSE06, relaxed": 0.83}, "barrier_eV": {"r²SCAN": 0.97, "HSE06": 1.14, "DD-PBE0": 1.16, "HISS": 1.33, "HSE06, relaxed": 1.15}, "barrier's_range_across_methods": {"eV": 0.37, "percent_of_their_mean": 32}, "zero-point_change_eV": -0.06, "rates": {"100 °C": {"prefactor_THz": 140.0, "log10_of_the_rate_per_second": {"r²SCAN": 1.1, "HSE06": -1.3, "DD-PBE0": -1.6, "HISS": -3.9, "HSE06, relaxed": -1.4}, "range_in_decades": 5.0}, "250 °C": {"prefactor_THz": 110.0, "log10_of_the_rate_per_second": {"r²SCAN": 4.7, "HSE06": 3.0, "DD-PBE0": 2.9, "HISS": 1.2, "HSE06, relaxed": 3.0}, "range_in_decades": 3.5}, "400 °C": {"prefactor_THz": 110.0, "log10_of_the_rate_per_second": {"r²SCAN": 6.8, "HSE06": 5.5, "DD-PBE0": 5.3, "HISS": 4.0, "HSE06, relaxed": 5.4}, "range_in_decades": 2.7}}}, {"hop": "F moves to another place", "its_move_Å": 2.6, "its_metals": {"kept": "In", "lost": "Zn2", "gained": "In"}, "saddles_on_the_way": 3, "film's_change": {"furthest_move": "F by 2.60 Å", "move_over_0.5_Å": "1 F, 7 O, 1 In and 2 Zn", "bonds_broken": "3 In–O, 1 Ga–O and 1 Zn–O", "bonds_made": "5 In–O, 1 Ga–O and 2 Zn–O"}, "saddle": {"its_unstable_mode_moves_most": "F", "its_anions": [{"atom": "F", "its_metals_(and_how_many_O_each_has)": "In at 2.23 Å (5 O), In at 2.29 Å (5 O)", "Bader_charge_e": -0.8}], "atoms_within_3.5_Å_of_the_moving_F_xyz": "F 0.00 0.00 0.00; In 1.53 0.41 1.57; In -1.19 -1.95 -0.14; O 0.67 -1.52 1.86; O -1.99 -0.58 -1.49; O 0.29 2.28 1.38; Zn 2.02 -1.36 -1.29; O 1.09 -0.24 -2.58; O 2.92 -0.20 0.09; Zn -2.71 0.96 -0.65; Ga -0.76 -0.40 -2.85; O 0.77 -2.84 -0.61; Zn 0.70 3.18 -0.49; Zn 1.68 1.55 -2.38; O -2.85 1.33 1.28", "imaginary_wavenumber_cm⁻¹": 83}, "end": {"it_is": "a fluoride ion", "its_anions": [{"atom": "F", "its_metals_(and_how_many_O_each_has)": "In at 2.13 Å (5 O), In at 2.25 Å (4 O)", "Bader_charge_e": -0.81}]}, "end_over_the_start_eV": {"r²SCAN": 0.74, "HSE06": 1.02, "DD-PBE0": 1.05, "HISS": 1.32, "HSE06, relaxed": 1.02}, "barrier_eV": {"r²SCAN": 1.32, "HSE06": 1.6, "DD-PBE0": 1.63, "HISS": 1.91, "HSE06, relaxed": 1.6}, "barrier's_range_across_methods": {"eV": 0.59, "percent_of_their_mean": 37}, "zero-point_change_eV": -0.08, "rates": {"100 °C": {"prefactor_THz": 120.0, "log10_of_the_rate_per_second": {"r²SCAN": -3.8, "HSE06": -7.5, "DD-PBE0": -7.9, "HISS": -11.7, "HSE06, relaxed": -7.5}, "range_in_decades": 8.0}, "250 °C": {"prefactor_THz": 86.0, "log10_of_the_rate_per_second": {"r²SCAN": 1.2, "HSE06": -1.5, "DD-PBE0": -1.8, "HISS": -4.5, "HSE06, relaxed": -1.5}, "range_in_decades": 5.7}, "400 °C": {"prefactor_THz": 75.0, "log10_of_the_rate_per_second": {"r²SCAN": 4.0, "HSE06": 1.9, "DD-PBE0": 1.7, "HISS": -0.4, "HSE06, relaxed": 1.9}, "range_in_decades": 4.4}}}], "barriers_of_the_other_hops_that_were_found,_in_r²SCAN_at_the_lower_cutoff_eV": [1.78, 1.79, 1.98, 1.99, 2.45]}], "note_on_the_runs": "A run of rough relaxations has up to four, with the time of all and the steps of the longest.", "run_times": ["rough r²SCAN relaxations of a search, in our DFT code, 6 runs (162 atoms): 182 to 1,202 s each on 4 vCPUs (AMD EPYC, Intel Xeon).", "rough r²SCAN bands, with their saddles and descents, in our DFT code, 34 runs (162 atoms): 187 to 4,462 s each on 4 vCPUs (AMD EPYC, AMD EPYC 9755, Intel Xeon).", "r²SCAN saddle search and single point, in our DFT code, 2 runs (162 atoms): 160 to 344 s each on 8 vCPUs (AMD EPYC, AMD EPYC 9755).", "single points in HSE06, DD-PBE0, HISS, with the search for lower states, in our DFT code, 4 runs (162 atoms): 46 to 109 s each on one H100.", "HSE06 saddle search and single point, in our DFT code, 2 runs (162 atoms): 29 to 31 s each on one H100.", "r²SCAN relaxation and single point, in our DFT code, 2 runs (162 atoms): 139 to 241 s each on 8 vCPUs (AMD EPYC, AMD EPYC 9755).", "HSE06 relaxation and single point, in our DFT code, 2 runs (162 atoms): 24 to 26 s each on one H100.", "the whole cell's rough r²SCAN force constants, by finite differences, in our DFT code, 3 runs (162 atoms): 188 to 212 s each on one H100."]}